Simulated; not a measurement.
{"formula": "FrLiF2", "space_group": "C2/c", "property": "effective masses", "method": {"name": "r²SCAN without spin–orbit coupling or phonons, as the bare bands' conductivity masses, averaged over each edge's carriers at 300 K", "program": "The DFT code and BoltzTraP2 26.3.1"}, "notes": ["A carrier's mass is the harmonic mean over directions.", "The distance to the next band is the least at one k-point, among the states within 0.1 eV of the edge.", "Spin–orbit coupling on its heavy atoms can change the masses markedly.", "Coordinates of k are in the reciprocal axes of the conventional cell.", "The remaining notes are on the crystal's structure and ground state.", "Nearly all the compounds of Fr from which the hull is built are copies of like elements' compounds, so a missing competing phase is likelier than usual.", "The gap of a halide in r²SCAN is typically 25 to 35% too narrow, by our tests.", "With spin–orbit coupling a gap in r²SCAN is usually too narrow, so it needn't be nearer the real one than the gap without."], "caution": "Some of these results are doubtful; see the notes after them.", "values": {"electron_mass_mₑ": 0.42, "electron_masses_by_direction_mₑ": {"along b": 0.41, "at 11° from [101]": 0.42, "at 6° from [10−1]": 0.43}, "electron_density_of_states_mass_mₑ": 0.41, "effective_density_of_conduction_states_at_300_K_per_cm3": 6.7e+18, "conduction_bottom_at": "Γ", "distance_to_the_next_conduction_band_eV": 1.37, "hole_mass_mₑ": 6.2, "hole_masses_by_direction_mₑ": {"at 4° from c": 3.8, "at 4° from the normal to the bc plane": 5.3, "along b": 28}, "hole_density_of_states_mass_mₑ": 12, "effective_density_of_valence_states_at_300_K_per_cm3": 1e+21, "valence_top_at": "near k = (0.17, 1, 0.03)", "distance_to_the_next_valence_band_eV": 0.0}, "structure": {"cell": {"a": 6.103, "b": 11.933, "c": 8.248, "beta": 91.46}, "sites": [["Fr", "8f", 0.2455, 0.093, 0.4301], ["Li", "8f", 0.2487, 0.2031, 0.8616], ["F", "4e", 0, 0.3269, 0.25], ["F", "4e", 0, 0.8448, 0.25], ["F", "8f", 0.2401, 0.3551, 0.928]], "relaxed_in": "r²SCAN", "starting_structure": "a guess, made by putting other elements into another crystal's structure, with its cell estimated from like compounds, by learned potentials and a fit to DFT's volumes"}, "ground_state": {"method": "r²SCAN", "program": "dft", "energy_above_hull_meV_per_atom": 0, "magnetic_order": "none"}, "notes_on_the_results": {"notes": ["With spin–orbit coupling the valence top is at Γ, so the holes' masses may differ from these."], "on_the_method": {"known_error": "We have no test on bands as narrow as its holes', whose masses depend strongly on the functional, and whose real carriers often hop as small polarons, while in our tests the electrons' masses of 12 semiconductors were 8% off HSE06's."}}, "run_times": {"this_property": ["r²SCAN single point with band energies, 5 runs (16 atoms, 45 k-points): from 21 s (bands at 64 k-points) to 54 s (bands at 320 k-points) on 16 vCPUs (Intel Xeon), summing to 3.5 min.", "r²SCAN single point with band energies (16 atoms, 45 k-points, bands at 1 k-point): 16 s on 4 vCPUs (Intel Xeon).", "BoltzTraP2, band interpolation and Boltzmann transport (16 atoms, 15 bands, 573 irreducible k-points): 8 s on 4 vCPUs (AMD EPYC).", "Together these used 57 vCPU-minutes."]}}